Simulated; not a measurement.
{"formula": "Ba3Al(BO3)3", "space_group": "R-3", "property": "orbital make-up of the electronic states", "method": {"name": "r²SCAN, with Löwdin's projections of the states", "program": "our DFT code", "known_error": "In our tests on 61 crystals, our DFT code and VASP agreed within 0.05 eV on a centre and 1 point on a share nine times in ten, but another choice of orbitals often changes a share by 10 to 60% of itself, and typically moves a centre by 0.1 eV, or by 0.3 for an early metal's d and 0.7 for a metal's p."}, "notes": ["Our DFT code projects the states on free atoms' orbitals, made orthogonal by Löwdin's method, and our own script averages over energy, so counts and shares are approximate.", "A shell's centre is the mean energy of the middle 80% of its filled states, over all its element's atoms, and its marks are the means around their 10% and 90% points. Its count includes its share of the bonds, so a formally empty shell has one too.", "What a shell has below the lowest energy that is counted, as in the 2s bands of N, O and F, is left out, so its count can be short.", "Energies are from the valence-band top, and states are counted down to −12 eV, or −17 for Ba 5p. A shell may have gaps between its marks, so its centre is a mean and needn't be a level. Weight in a distant band can pull a mark far out, and the centre too.", "The shares of the highest filled and the lowest empty state are means over any states that are degenerate with them. Those within 0.3 eV can differ, since a flatter band nearby can outweigh that state.", "The rest of the states lies in shells that aren't named, such as most elements' outer s, or in no orbital, as between the atoms. At the lowest empty state it is so large that the named shells are a poor description. Most metals' empty p shells aren't projected on, so their neighbours' counts and shares take in part of that weight.", "The empty d shell of Ba is projected on for the shares, and not for the counts.", "The d shell of Ba is wide enough to take in part of the neighbours' states, so its weight in the filled states can be too high.", "These states are calculated without spin–orbit coupling, which would split Ba 5p.", "The remaining notes are on the crystal's structure and ground state.", "The gap in r²SCAN is typically 20 to 30% too narrow, by our tests."], "structure": {"cell": {"a": 12.593, "c": 9.005}, "sites": [["Ba", "18f", 0.0377, 0.4717, 0.3012], ["Al", "3a", 0, 0, 0], ["Al", "3b", 0, 0, 0.5], ["B", "18f", 0.051, 0.173, 0.2333], ["O", "18f", 0.0153, 0.2562, 0.1935], ["O", "18f", 0.0268, 0.8914, 0.1315], ["O", "18f", 0.044, 0.1422, 0.3821]], "relaxed_in": "r²SCAN", "starting_structure": "a guess, made by putting other elements into another crystal's structure, and relaxing or resizing it with learned potentials"}, "values": {"filled_shells": {"Ba 5p": {"electrons_per_atom": 5.9, "centre_eV": -10.58, "lower_mark_eV": -11.0, "upper_mark_eV": -9.1}, "Al 3p": {"electrons_per_atom": 0.7, "centre_eV": -4.74, "lower_mark_eV": -6.9, "upper_mark_eV": -1.8}, "B 2p": {"electrons_per_atom": 1.1, "centre_eV": -4.2, "lower_mark_eV": -6.7, "upper_mark_eV": -2.8}, "O 2p": {"electrons_per_atom": 5.1, "centre_eV": -2.49, "lower_mark_eV": -5.7, "upper_mark_eV": -0.5}}, "shares_within_0.3_eV_of_the_valence_band_top_percent": {"O 2p": 95, "Ba 5d": 3, "the rest": 2}, "shares_within_0.3_eV_of_the_conduction_band_bottom_percent": {"Ba 5d": 64, "O 2p": 12, "B 2p": 10, "Al 3p": 1, "the rest": 14}, "shares_of_the_highest_filled_state_percent": {"O 2p": 96, "Ba 5d": 1, "the rest": 3}, "shares_of_the_lowest_empty_state_percent": {"Ba 5d": 30, "O 2p": 5, "B 2p": 4, "the rest": 60}}, "ground_state": {"method": "r²SCAN", "program": "our DFT code", "energy_above_hull_meV_per_atom": 2, "magnetic_order": "none"}, "notes_on_the_results": {"notes": ["The highest energy at which Ba 5p holds most of the states is −10.24 eV, and the next band begins 2.65 eV above that."]}, "run_times": {"this_property": ["Our DFT code, r²SCAN single point with density of states, 2 runs (32 atoms, 4×4×4 k-mesh, 8×8×8 k-mesh for the density of states): 42 to 48 s each on 16 vCPUs (AMD EPYC).", "Of these, the runs added for the analysis of the shells (methods run: r²SCAN) used 11 vCPU-minutes.", "Of these, the runs added for the analysis of the band edges (methods run: r²SCAN) used 13 vCPU-minutes.", "A calculation may also rest on runs that weren't added for it."]}}